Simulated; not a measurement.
{"formula": "RbCl2F7", "space_group": "P-1", "property": "orbital make-up of the electronic states", "method": {"name": "r²SCAN, with Löwdin's projections of the states", "program": "our DFT code", "known_error": "In our tests on 61 crystals, our DFT code and VASP agreed within 0.05 eV on a centre and 1 point on a share nine times in ten, but another choice of orbitals often changes a share by 10 to 60% of itself, and typically moves a centre by 0.1 eV, or by 0.3 for an early metal's d and 0.7 for a metal's p."}, "notes": ["Our DFT code projects the states on free atoms' orbitals, made orthogonal by Löwdin's method, and our own script averages over energy, so counts and shares are approximate.", "A shell's centre is the mean energy of the middle 80% of its filled states, over all its element's atoms, and its marks are the means around their 10% and 90% points. Its count includes its share of the bonds, so a formally empty shell has one too.", "What a shell has below the lowest energy that is counted, as in the 2s bands of N, O and F, is left out, so its count can be short.", "Energies are from the valence-band top, and states are counted down to −12 eV, or −17 for Rb 4p. A shell may have gaps between its marks, so its centre is a mean and needn't be a level. Weight in a distant band can pull a mark far out, and the centre too.", "The shares of the highest filled and the lowest empty state are means over any states that are degenerate with them. Those within 0.3 eV can differ, since a flatter band nearby can outweigh that state.", "The rest of the states lies in shells that aren't named, such as most elements' outer s, or in no orbital, as between the atoms. Most metals' empty p shells aren't projected on, so their neighbours' counts and shares take in part of that weight.", "These states are calculated without spin–orbit coupling, which would split Rb 4p.", "The remaining notes are on the crystal's structure and ground state.", "The gap of a halide in r²SCAN is typically 25 to 35% too narrow, by our tests."], "caution": "The crystal's structure or ground state is in some doubt; see the notes after the results.", "structure": {"cell": {"a": 7.726, "b": 7.152, "c": 7.917, "alpha": 110.82, "beta": 119.14, "gamma": 96.87}, "sites": [["Rb", "2i", 0.0795, 0.2912, 0.2918], ["Cl", "2i", 0.248, 0.3211, 0.8485], ["Cl", "2i", 0.4538, 0.9206, 0.6596], ["F", "2i", 0.1366, 0.4318, 0.9739], ["F", "2i", 0.1801, 0.77, 0.5216], ["F", "2i", 0.2342, 0.1188, 0.9253], ["F", "2i", 0.2516, 0.5272, 0.7711], ["F", "2i", 0.2682, 0.9447, 0.2028], ["F", "2i", 0.3883, 0.193, 0.6851], ["F", "2i", 0.4969, 0.6856, 0.6158]], "relaxed_in": "r²SCAN", "starting_structure": "a guess, made by putting other elements into another crystal's structure, and relaxing or resizing it with learned potentials"}, "values": {"filled_shells": {"Rb 4p": {"electrons_per_atom": 6.0, "centre_eV": -7.63, "lower_mark_eV": -7.8, "upper_mark_eV": -7.1}, "Cl 3p": {"electrons_per_atom": 3.4, "centre_eV": -4.5, "lower_mark_eV": -7.3, "upper_mark_eV": -0.1}, "F 2p": {"electrons_per_atom": 5.4, "centre_eV": -2.87, "lower_mark_eV": -6.4, "upper_mark_eV": -1.0}}, "shares_within_0.3_eV_of_the_valence_band_top_percent": {"F 2p": 53, "Cl 3p": 46, "the rest": 1}, "shares_within_0.3_eV_of_the_conduction_band_bottom_percent": {"Cl 3p": 54, "F 2p": 37, "the rest": 9}, "shares_of_the_highest_filled_state_percent": {"F 2p": 51, "Cl 3p": 48, "the rest": 1}, "shares_of_the_lowest_empty_state_percent": {"Cl 3p": 54, "F 2p": 36, "the rest": 10}}, "ground_state": {"method": "r²SCAN", "program": "our DFT code", "energy_above_hull_meV_per_atom": 3, "magnetic_order": "none"}, "notes_on_the_results": {"notes": ["The highest energy at which Rb 4p holds most of the states is −7.50 eV, with no empty range between that and the next filled states.", "The remaining notes are on the crystal's structure and ground state.", "The crystal's relaxation moved far from the starting structure."]}, "run_times": {"this_property": ["Our DFT code, r²SCAN single point with density of states (20 atoms, 4×4×4 k-mesh, 9×9×9 k-mesh for the density of states): 1.8 min on 16 vCPUs (Intel Xeon)."]}}